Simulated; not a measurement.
{"formula": "Au4GeP10", "space_group": "R3m", "property": "plasma frequency and Fermi velocity", "method": {"name": "r²SCAN", "program": "The DFT code and BoltzTraP2 26.3.1", "known_error": "In our tests on 28 metals, its plasma frequencies missed the measured ones by 13% in the median and were mostly too high, most of all in the magnets Fe and FeSn, at 1.7 and 2.6 times the measured."}, "notes": ["BoltzTraP2 interpolated the bands from 85 irreducible k-points. The sums over the Fermi surface are at 300 K, without spin–orbit coupling. The plasma frequency is Drude's, unscreened. All electrons are taken to have one mean free path λ, which isn't calculated. Correlations that make electrons heavier are left out."], "structure": {"cell": {"a": 7.347, "c": 18.295}, "sites": [["Au", "3a", 0, 0, 0], ["Au", "9b", 0.132, 0.868, 0.4663], ["Ge", "3a", 0, 0, 0.5824], ["P", "3a", 0, 0, 0.1296], ["P", "9b", 0.1613, 0.8387, 0.3302], ["P", "9b", 0.1713, 0.8287, 0.8338], ["P", "9b", 0.1737, 0.8263, 0.9533]], "relaxed_in": "r²SCAN", "starting_structure": "a guess, made by putting other elements into a structure that a learned potential had relaxed, and scaling its cell"}, "values": {"plasma_frequency_eV": 1.96, "rms_fermi_velocity_1e5_m_per_s": 5.65, "resistivity_times_mean_free_path_1e-16_ohm_m2": 74.8, "lowest_plasma_frequency_eV": 1.83, "highest_plasma_frequency_eV": 2.02, "resistivity_times_mean_free_path_along_best_axis_1e-16_ohm_m2": 70.5, "resistivity_times_mean_free_path_along_worst_axis_1e-16_ohm_m2": 85.3}, "ground_state": {"method": "r²SCAN", "program": "dft", "energy_above_hull_meV_per_atom": 35, "magnetic_order": "none"}, "notes_on_the_results": {"notes": ["The plasma frequency is 2.02 eV in the ab plane and 1.83 along c, with a root mean square of 1.96. On their own k-mesh, these sums have 0.087 states per eV and atom at the Fermi level.", "The resistivity times λ is 70.5 × 10⁻¹⁶ Ω m² in the ab plane and 85.3 along c, with a harmonic mean of 74.8."]}, "run_times": {"this_property": ["r²SCAN single point with band energies, 3 runs (15 atoms, 196 k-points): from 14 s (bands at 40 k-points) to 46 s (bands at 320 k-points) on 16 vCPUs (AMD EPYC), summing to 78 s.", "BoltzTraP2, band interpolation and Boltzmann transport, 2 runs (15 atoms, 4 bands): 3 s (40 irreducible k-points) and 3 s (85 irreducible k-points) on 4 vCPUs (Intel Xeon).", "Together these used 21 vCPU-minutes."]}}